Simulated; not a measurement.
{"property": "local vibrational modes of a defect", "host": "monoclinic ZrO₂", "formula": "ZrO2", "defect": "N on a site of O paired with Sr on a site of Zr", "symbol": "N_O–Sr_Zr", "charge": "+3", "space_group_of_the_host": "P2_1/c", "series": ["Local modes of N on a site of O paired with another defect, in monoclinic ZrO₂", "Local modes of N_O–Sr_Zr in monoclinic ZrO₂, by charge", "Local modes of N_O–Sr_Zr(+3) across hosts"], "method": "Every value is calculated by DFT, and not measured, in the plane-wave PAW program VASP 6.6.1, and is in the meta-GGA r²SCAN unless it's under another method's name. The cell has 72 sites, on the lattice of r²SCAN in our DFT code, with one mean-value k-point, a cutoff of 500 eV and the PAW files N_GW_new, O_GW_new, Sr_sv_GW and Zr_sv_GW. Its charge has a uniform background, and its forces no correction for that. Each run began with a rough one in PBEsol, from neutral atoms, whose mismatch in charge can set off a BRMIX warning there. The form and spin that it starts from were the lowest at this charge in HSE06, in a search of many sites, shapes and spins in our DFT code, on an earlier build, in which this charge is stable for some Fermi levels. That leaves out states whose carrier spreads into the host's bands. Such a search misses a lower form in about 4% of cases. r²SCAN relaxed that start, and moved the light atom (N#1) by ±0.02 Å along three axes. The other force constants began as the perfect supercell's in r²SCAN, with guessed springs for new bonds. Those that a local mode needs were then calculated, by further moves along it, until at least 95% of it lay along calculated moves. That analysis is by our own code. To compare methods, the screened hybrid HSE06 and the GGAs PBEsol and RPBE were each set to relax the defect in that cell, and to move it there along the highest of those modes, up to three (only the highest of a degenerate set), allowing for a small change in their shape. All keep that one lattice. Each method's own would change its values. There is no dispersion term, spin–orbit coupling, temperature or zero-point expansion of the lattice.", "lab_check": "For modes of heavier atoms, r²SCAN passed a check against 45 measured lines in semiconductors, with none in an oxide. It found no mode for one. Its harmonic values of the rest were 2.0% off on average and 9% at worst, and its changes between defects in one host were 8% off, with the right sign in 269 of the 270 that were over 3%. HSE06 was about 2% off, and PBEsol and RPBE 3 to 4% too low. Over both H and heavier atoms, 45 isotope shifts were 4.6% off. Most of the measured lines were read in abstracts, reviews and tables, and no mode in a gap of the host's bands was among them.", "known_error": "In 95 defects in oxides, nitrides and other crystals with wide gaps, a cell of about twice this size changed local modes by 0.5% on average and 2.6% at most, but for one that relaxed otherwise. A 2×2×2 k-mesh changed those of about 120 defects by 0.2% on average and 3% at most. Harder PAW files at 950 eV changed 115 defects' modes by 0.5% on average and 7% at most. Moving every atom changed three defects' by at most 0.2%. A mode near a band's edge can count as local in one cell and not in another, and one can be missed if it's weakly localised, above all in a gap, or if it lies mostly on a displaced neighbour. Under 1,000 cm⁻¹ HSE06's values, which come from its forces, are now and then rough. ", "definitions": "A local mode here lies outside the perfect crystal's phonon bands (over 1% above their top, or in a gap and 2.5% clear of them), and has at least 30% of its kinetic energy on the light atoms and their neighbours. The defect's other atoms may have modes of their own, which are given apart, and only where they were calculated and lie over 2% above the bands. The point group is that of the atoms within about 3 Å of the defect, to 0.05 Å. Modes that it makes degenerate are given as one, at their mean, since the cell's shape and its k-points can split them, and can lower the point group too. Wavenumbers are harmonic unless they're called anharmonic, and are for each element's commonest isotope. Whether a mode shows in infrared absorption or Raman scattering isn't calculated. A light atom's force constants and own wavenumbers are with every other atom held, along its three principal axes, and aren't lines of a spectrum. Its quartiles are those of the wavenumbers among which its kinetic energy along that axis is shared once all atoms move. Inside the host's bands these are rough, since they rest mostly on the perfect crystal's force constants, and are no sharp lines. A small v is a vacancy.", "structure_in_r²SCAN": {"shape": "One N lies between the sites, with 2 O at 1.27 Å, 2 Zr at 2.40 to 2.78 Å and 1 Sr at 2.68 Å. One Sr lies 0.73 Å from a 7-fold site of Zr, with 9 O at 2.21 to 3.07 Å and 1 N at 2.68 Å. A 3-fold site of O is empty, 3.12 Å from the N and 1.54 Å from the Sr. Those two atoms are 2.68 Å apart. Of the host's other atoms, these have drawn apart: Zr–O from 2.16 to 2.89 Å.", "point_group": "C1", "atoms_Å": {"N#1": "0.000 0.000 0.000", "O#2": "0.434 0.312 -1.149", "O#3": "0.300 0.844 0.901", "Zr#4": "-1.354 -0.453 1.928", "Sr#5": "-0.499 2.506 -0.815", "Zr#6": "2.343 -0.898 -1.198", "O#7": "0.406 3.559 1.616"}, "largest_force_left_eV/Å": 0.007}, "electrons_in_r²SCAN": {"net_spin_μB": 0, "least_gap_within_one_spin_at_the_k_point_eV": 1.58, "energies_of_other_net_spins_above_it_unrelaxed_eV": {"2 μB": 1.74}}, "top_of_the_host's_phonon_bands_in_r²SCAN": "806 cm⁻¹, from the force constants of a perfect cell of 144 sites. Those lack the long-range field of the longest longitudinal optical waves, which may lie higher, or in a gap. Without that field a gap among the optical bands can also close, and a mode in it then isn't listed.", "local_modes": [{"r²SCAN_wavenumber_cm⁻¹": 1269, "degeneracy": 1, "lies": "57% above the host's phonon bands", "shares_of_its_kinetic_energy": {"N#1": 0.56, "O#2": 0.29, "O#3": 0.15}, "moves_for_a_longest_of_1": {"N#1": "-0.55 -0.70 0.45", "O#2": "0.28 0.24 -0.57", "O#3": "0.18 0.37 0.25"}, "changes_of_bonds_with_those_moves": {"N#1–O#2": 1.44, "N#1–O#3": 0.74, "N#1–Zr#4": -0.81, "N#1–Sr#5": 0.7, "N#1–Zr#6": 0.44}, "isotopes_in_r²SCAN": [{"change": "¹⁵N in place of ¹⁴N at N#1", "wavenumber_cm⁻¹": 1246, "shift_cm⁻¹": -23.5}, {"change": "¹⁸O in place of ¹⁶O at O#2", "wavenumber_cm⁻¹": 1251, "shift_cm⁻¹": -18.3}], "by_method_cm⁻¹": {"r²SCAN": 1269, "HSE06": 1391, "PBEsol": 1239, "RPBE": 1208}, "methods'_range_as_%_of_their_mean": 14.3}, {"r²SCAN_wavenumber_cm⁻¹": 1204, "degeneracy": 1, "lies": "49% above the host's phonon bands", "motion": "N#1 moves to and fro between O#2 and O#3, lengthening one distance as it shortens the other: an asymmetric stretch.", "shares_of_its_kinetic_energy": {"N#1": 0.6, "O#3": 0.29, "O#2": 0.1}, "moves_for_a_longest_of_1": {"N#1": "-0.06 -0.43 -0.90", "O#2": "-0.09 -0.05 0.37", "O#3": "0.23 0.44 0.41"}, "changes_of_bonds_with_those_moves": {"N#1–O#2": -1.06, "N#1–O#3": 1.58, "N#1–Zr#4": 0.62, "N#1–Sr#5": 0.12, "N#1–Zr#6": -0.49}, "isotopes_in_r²SCAN": [{"change": "¹⁵N in place of ¹⁴N at N#1", "wavenumber_cm⁻¹": 1180, "shift_cm⁻¹": -24.3}, {"change": "¹⁸O in place of ¹⁶O at O#3", "wavenumber_cm⁻¹": 1182, "shift_cm⁻¹": -21.6}], "by_method_cm⁻¹": {"r²SCAN": 1204, "HSE06": 1351, "PBEsol": 1188, "RPBE": 1144}, "methods'_range_as_%_of_their_mean": 16.9}], "light_atoms_in_r²SCAN": [{"atom": "N#1", "neighbours_Å": {"O#2": 1.267, "O#3": 1.27, "Zr#4": 2.399, "Sr#5": 2.682, "Zr#6": 2.78}, "principal_axes": [{"axis": "0.53 0.59 -0.61", "force_constant_eV/Å²": 53.3, "own_wavenumber_cm⁻¹": 1017, "quartiles_cm⁻¹": [400, 1270, 1270]}, {"axis": "-0.19 -0.62 -0.76", "force_constant_eV/Å²": 45.7, "own_wavenumber_cm⁻¹": 942, "quartiles_cm⁻¹": [220, 1200, 1200]}, {"axis": "0.83 -0.52 0.21", "force_constant_eV/Å²": 9.53, "own_wavenumber_cm⁻¹": 430, "quartiles_cm⁻¹": [370, 450, 470]}]}], "bonds_by_method_Å": {"mean from N#1 to O#2 and O#3": {"r²SCAN": 1.269, "HSE06": 1.248, "PBEsol": 1.276, "RPBE": 1.286}}, "host_crystal": {"primitive_cell_Å": ["5.1534 0.0000 -0.0098", "0.0000 5.2249 0.0000", "-0.8617 0.0000 5.2606"], "supercell_matrices": {"72 sites": [[-1, 1, 1], [-1, -1, 1], [1, 0, 2]]}}, "run_times": ["r²SCAN relaxation, force constants and local modes, in VASP, in the small cell (72 atoms): 4,047 s on 16 vCPUs (Intel Xeon).", "HSE06 relaxation and displacements, in VASP, in the small cell (72 atoms): 3,572 s on 32 vCPUs (Intel Xeon).", "PBEsol relaxation and displacements, in VASP, in the small cell (72 atoms): 1,019 s on 16 vCPUs (AMD EPYC).", "RPBE relaxation and displacements, in VASP, in the small cell (72 atoms): 719 s on 16 vCPUs (Intel Xeon).", "r²SCAN single point at another spin, in VASP, in the small cell (72 atoms): 265 s on 16 vCPUs (AMD EPYC)."]}